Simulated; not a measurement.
{"series": "Adsorption of aniline on NHx-ended silicon nitride", "what_changes": "its form and face", "about": "These values are gathered from the members' own records, and the series may have further members that aren't given here. A pair of members is compared in the methods that have both. The methods disagree on it if two put it in opposite orders, each by more than any stated margin, and it's otherwise too close to tell if one is within that margin. Signs are counted likewise. A percentage is null where the mean size is within the margin. Agreement between methods doesn't show that they're right.", "quantities": [{"quantity": "adsorption energy, in eV", "methods_and_checks": ["Plane-wave PAW DFT, with one adsorbate in a periodic slab's cell. A learned potential proposed the poses, r²SCAN+rVV10 relaxed the best, and the other functionals took its lowest structure, which they relaxed again on metals and left as it was elsewhere, so another form may be lower in them. Each value is for the lowest structure found in which the adsorbate stays whole, counted from the clean slab and the free adsorbate, and is negative for binding. A member that reacted in every start, or in effect in its lowest structure, is missing. Reactions weren't searched for and no barrier was calculated, so a member with no remark on a lower product may be only metastable too. Members can also differ in their cell, as each one's coverage shows, and unlike surfaces in their slab's thickness and in how fully they're ended."], "members": [{"member": "β-Si₃N₄(0001) with 6.0 NH₂ and 6.0 NH per nm²", "note": "0.7 per nm²; hydrogen-bonded; its class is unchecked against measurements", "r²SCAN+rVV10": -0.67, "rev-vdW-DF2": -0.58, "RPBE-D3": -0.69, "HSE06-D3": -0.71, "ωB97M-V": -0.67}, {"member": "β-Si₃N₄(10-10) with 4.5 NH₂ and 4.5 NH per nm²", "note": "0.8 per nm²; hydrogen-bonded; its class is unchecked against measurements", "r²SCAN+rVV10": -0.84, "rev-vdW-DF2": -0.79, "RPBE-D3": -0.88, "HSE06-D3": -0.96, "ωB97M-V": -0.88}, {"member": "amorphous Si₃N₄ with 4.3 NH₂ and 4.3 NH per nm²", "note": "0.9 per nm²; hydrogen-bonded; counted from a metastable form of the clean slab; its class is unchecked against measurements", "r²SCAN+rVV10": -0.89, "rev-vdW-DF2": -0.81, "RPBE-D3": -0.92, "HSE06-D3": -0.97, "ωB97M-V": -0.92}], "agreement": {"margin": 0.05, "all methods": {"on_each_member's_sign": {"agree": 3, "disagree": 0}, "on_each_pair's_order": {"agree": 2, "disagree": 0, "too_close_to_tell": 1}}, "rev-vdW-DF2 against r²SCAN+rVV10": {"on_each_member's_sign": {"agree": 3, "disagree": 0}, "on_each_pair's_order": {"agree": 2, "disagree": 0, "too_close_to_tell": 1}, "mean_difference": 0.0733, "mean_absolute_difference_as_percent_of_the_mean_size": 9.2, "mean_absolute_difference_in_changes_between_members_as_percent_of_their_mean_size": 18.2}, "RPBE-D3 against r²SCAN+rVV10": {"on_each_member's_sign": {"agree": 3, "disagree": 0}, "on_each_pair's_order": {"agree": 2, "disagree": 0, "too_close_to_tell": 1}, "mean_difference": -0.03, "mean_absolute_difference_as_percent_of_the_mean_size": 3.7, "mean_absolute_difference_in_changes_between_members_as_percent_of_their_mean_size": 9.1}, "HSE06-D3 against r²SCAN+rVV10": {"on_each_member's_sign": {"agree": 3, "disagree": 0}, "on_each_pair's_order": {"agree": 2, "disagree": 0, "too_close_to_tell": 1}, "mean_difference": -0.08, "mean_absolute_difference_as_percent_of_the_mean_size": 10.0, "mean_absolute_difference_in_changes_between_members_as_percent_of_their_mean_size": 36.4}, "ωB97M-V against r²SCAN+rVV10": {"on_each_member's_sign": {"agree": 3, "disagree": 0}, "on_each_pair's_order": {"agree": 2, "disagree": 0, "too_close_to_tell": 1}, "mean_difference": -0.0233, "mean_absolute_difference_as_percent_of_the_mean_size": 2.9, "mean_absolute_difference_in_changes_between_members_as_percent_of_their_mean_size": 18.2}}}]}